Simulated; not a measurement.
{"title": "Ta dissolved in Ti₃SiC₂", "series": ["Guests in Ti₃SiC₂, between the sites", "Guests in Ti₃SiC₂, on the Si site", "Guests in Ti₃SiC₂, on the Ti site", "Ta in conducting carbides, between the sites", "Ta in conducting carbides, on a metal's site", "Ta in conducting carbides, on a non-metal's site"], "method": "Plane-wave PAW DFT in our DFT code, in a neutral periodic cell of the ideal crystal, of fixed size, at 0 K, with no zero-point energy or spin–orbit coupling. The learned potential PET-OMat-S 1.0 proposed starting structures, and gives none of the values. r²SCAN relaxed them with quicker settings: a 2×2×2 k-mesh, a smearing of 0.2 eV, coarser grids, larger cores for a host's late metals, and plane waves that fade out around 390 eV. r²SCAN's energies are single points at those structures, on a 6×6×4 mesh (interpolated from a coarser one) with that cutoff at 390 eV and a search for lower electronic and magnetic states, and are extrapolated from a smearing of 0.1 eV to none. PBEsol, RPBE and optB86b-vdW gave single points on the coarse mesh, with spin only where r²SCAN has moments and with those structures stretched to each one's own lattice, and take r²SCAN's correction for the mesh. Tantalum has 13 valence electrons.", "definitions": "A solution energy is that of putting one guest atom in the crystal, and is positive where that costs energy. The guest comes from body-centred cubic Ta. A removed host atom joins its own pure element (hexagonal close-packed Ti; diamond-cubic Si; diamond), so energies for different sites aren't for one equilibrium. A relaxation volume is by how much the defect would swell the crystal at a fixed shape (which the bulk modulus also assumes), from the cell's pressure. The strain energy is roughly what that swelling would take off the solution energy, and hasn't been taken off.", "known_errors": "These solution energies haven't been checked against measurements. In tests, a final mesh 1.6 times as dense moved 9 solution energies by 0.03 eV on average (0.9% of their size, and 0.06 eV at most). Cells of twice the size moved 15 solution energies by 0.05 eV on average (1.4% of their size, and 0.19 eV at most). VASP in our DFT code's place moved 9 solution energies by 0.01 eV on average (0.3% of their size, and 0.03 eV at most).", "host": {"name": "Ti₃SiC₂", "structure": "layered MAX phase", "space_group": "P6_3/mmc (194)", "r²SCAN lattice constants, Å": [3.067, 3.067, 17.681], "r²SCAN bulk modulus, GPa": 193, "supercell": "192 sites, at least 12.27 Å from their images", "formation energy, eV per atom": {"r²SCAN": -0.97, "PBEsol": -0.93, "RPBE": -0.86, "optB86b-vdW": -0.93}, "r²SCAN mean Bader charges, e": {"Ti": 1.62, "Si": -1.04, "C": -1.92}}, "sites": {"on the Ti site": {"solution energy, eV": {"against pure Ti": {"r²SCAN": 0.17, "PBEsol": 0.07, "RPBE": 0.06, "optB86b-vdW": 0.13}}, "agreement": "r²SCAN, PBEsol, RPBE and optB86b-vdW put it from 0.06 to 0.17 eV, a spread of 65% of r²SCAN's value.", "in r²SCAN": {"guest's nearest atoms' distances, Å": {"C": [2.2, 2.2, 2.2, 2.2, 2.2, 2.2]}, "guest's Bader charge, e": 1.96, "guest's Bader volume, Å³": 10.7, "guest's moment, μB": 0.0, "relaxation volume, Å³": 1.7, "those distances in the perfect crystal, Å": {"C": [2.19, 2.19, 2.19, 2.19, 2.19, 2.19]}, "guest's distance from the site, Å": 0.0, "largest move of a host atom, Å": 0.02, "strain energy of the fixed cell, eV": 0.0, "atoms around the guest (x y z from it, Å)": "C 0.00 1.78 -1.29; C -1.54 0.89 1.29; C 1.54 -0.89 -1.29; C -1.54 -0.89 -1.29; C 1.54 0.89 1.29; C 0.00 -1.78 1.29; Ti 1.54 0.89 -2.41; Ti 0.00 -1.78 -2.41; Ti 0.00 1.78 2.41; Ti -1.54 -0.89 2.41; Ti -1.55 0.89 -2.41; Ti 1.55 -0.89 2.41; Ti -1.54 2.67 0.00; Ti 3.08 0.00 0.00; Ti -3.08 0.00 0.00; Ti 1.54 2.67 0.00; Ti -1.54 -2.67 0.00; Ti 1.54 -2.67 0.00", "each Wyckoff site's energy over the lowest, with the quicker settings, eV": [["2a", 0.0], ["4f", 0.24]]}}, "on the Si site": {"solution energy, eV": {"against pure Si": {"r²SCAN": 1.74, "PBEsol": 2.1, "RPBE": 1.8, "optB86b-vdW": 1.91}}, "agreement": "r²SCAN, PBEsol, RPBE and optB86b-vdW put it from 1.74 to 2.10 eV, a spread of 21% of r²SCAN's value.", "in r²SCAN": {"guest's nearest atoms' distances, Å": {"Ti": [2.76, 2.76, 2.76, 2.76, 2.77, 2.77], "Si": [2.89, 2.89, 2.89, 2.9, 2.9, 2.9]}, "guest's Bader charge, e": -0.16, "guest's Bader volume, Å³": 19.8, "guest's moment, μB": 0.11, "relaxation volume, Å³": 6.0, "those distances in the perfect crystal, Å": {"Ti": [2.7, 2.7, 2.7, 2.7, 2.7, 2.7], "Si": [3.07, 3.07, 3.07, 3.07, 3.07, 3.07]}, "guest's distance from the site, Å": 0.01, "largest move of a host atom, Å": 0.18, "strain energy of the fixed cell, eV": 0.01, "atoms around the guest (x y z from it, Å)": "Ti 0.00 -1.76 -2.13; Ti 0.00 -1.76 2.13; Ti 1.52 0.89 2.13; Ti 1.52 0.89 -2.13; Ti -1.53 0.89 2.13; Ti -1.53 0.89 -2.13; Si 1.41 -2.52 0.00; Si 2.89 0.04 0.00; Si -1.42 -2.52 0.00; Si -2.90 0.04 0.00; Si 1.47 2.50 0.00; Si -1.48 2.50 0.00"}}, "added, as an interstitial": {"solution energy, eV": {"r²SCAN": 2.44, "PBEsol": 2.46, "RPBE": 2.41, "optB86b-vdW": 2.58}, "agreement": "r²SCAN, PBEsol, RPBE and optB86b-vdW put it from 2.41 to 2.58 eV, a spread of 7% of r²SCAN's value.", "in r²SCAN": {"form": "The guest is on a site of Ti, 0.07 Å from its centre. Empty or shared sites: Si (4.0 Å from the guest), Si (5.1 Å from the guest). An atom of Ti (3.3 Å from the guest) lies off the sites, 2.38 Å from an atom of Si. An atom of Si (4.9 Å from the guest) lies off the sites, 2.31 Å from an atom of Si. An atom of Si (5.7 Å from the guest) lies off the sites, 2.38 Å from an atom of Si.", "guest's nearest atoms' distances, Å": {"C": [2.13, 2.14, 2.14], "Si": [2.7, 2.72, 2.74]}, "guest's Bader charge, e": 1.52, "guest's Bader volume, Å³": 13.0, "guest's moment, μB": 0.02, "relaxation volume, Å³": 16.1, "atoms around the guest (x y z from it, Å)": "C 0.02 1.75 -1.22; C 1.54 -0.92 -1.17; C -1.53 -0.91 -1.19; Si 0.03 -1.85 1.97; Si 1.66 0.86 1.97; Si -1.77 0.68 1.97; Ti 1.55 0.85 -2.46; Ti -1.52 0.84 -2.49; Ti 0.01 -1.80 -2.45; Ti -1.59 2.61 -0.19; Ti 1.58 2.64 -0.10; Ti -1.53 -2.69 -0.07; Ti 3.10 -0.04 -0.08; Ti -3.10 -0.04 -0.12; Ti 1.55 -2.70 -0.06; Ti -0.27 2.68 1.97", "strain energy of the fixed cell, eV": 0.07}}}, "run_times": ["r²SCAN relaxation of the perfect supercell, in our DFT code (192 atoms): 189 s on 16 vCPUs (AMD EPYC).", "r²SCAN single points at the full cutoff, on the fine mesh with a search for lower electronic states, and on the coarse mesh, in our DFT code (192 atoms): 1,131 s on 32 vCPUs (AMD EPYC).", "single points in PBEsol, RPBE, optB86b-vdW, in our DFT code (192 atoms): 349 s on 8 vCPUs (AMD EPYC).", "relaxations of a reference crystal or molecule in each functional, in our DFT code, 10 runs (1 to 12 atoms): 4 to 38 s each on 8 vCPUs (AMD EPYC).", "a search for single sites' forms with the learned potential PET-OMat-S 1.0, which only proposes structures, 2 runs (192 atoms): 59 to 124 s each on 4 vCPUs (Intel Xeon).", "r²SCAN relaxations of one site, in our DFT code, 2 runs (192 atoms): 912 to 1,362 s each on 8 vCPUs (AMD EPYC 9755).", "r²SCAN single points at the full cutoff, on the fine mesh with a search for lower electronic states, and on the coarse mesh, in our DFT code, 8 runs (192 to 193 atoms): 37 to 96 s each on one H100.", "single points in PBEsol, RPBE, optB86b-vdW, in our DFT code, 3 runs (192 to 193 atoms): 13 to 76 s each on one H100.", "a search for forms and paths with the learned potential PET-OMat-S 1.0, which only proposes structures, 2 runs (193 atoms): 2,596 to 3,802 s each on 8 vCPUs (Intel Xeon).", "a stretch of the search for the lowest path, which is many r²SCAN relaxations and elastic bands, in our DFT code, 2 runs (193 atoms): 2 to 3,388 s each on one H100."]}